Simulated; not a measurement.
{"series": "Adsorption of N on metals with adsorbed O, beyond DFT", "what_changes": "the metal, with its usual cover of O", "about": "These values are gathered from the members' own records, and the series may have further members that aren't given here. A pair of members is compared in the methods that have both. The methods disagree on it if two put it in opposite orders, each by more than any stated margin, and it's otherwise too close to tell if one is within that margin. Signs are counted likewise. A percentage is null where the mean size is within the margin. Agreement between methods doesn't show that they're right.", "quantities": [{"quantity": "adsorption energy, in eV", "methods_and_checks": ["Plane-wave PAW DFT, with one adsorbate in a periodic slab's cell. A learned potential proposed the poses, r²SCAN+rVV10 relaxed the best, and the other functionals took its lowest structure, which they relaxed again on metals and left as it was elsewhere, so another form may be lower in them. Each value is for the lowest structure found in which the adsorbate stays whole, counted from the clean slab and the free adsorbate, and is negative for binding. A member that reacted in every start, or in effect in its lowest structure, is missing. Reactions weren't searched for and no barrier was calculated, so a member with no remark on a lower product may be only metastable too. Members can also differ in their cell, as each one's coverage shows, and unlike surfaces in their slab's thickness and in how fully they're ended. The methods beyond DFT are single points on r²SCAN+rVV10's structures. The RPA takes the whole slab and PBEsol's orbitals, and rSE adds renormalised single excitations. A CCSD(T)-corrected value is RPA+rSE's on the slab, or failing that r²SCAN+rVV10's, plus CCSD(T)'s difference from it on a capped cluster."], "members": [{"member": "Mo(110), with half a layer of O in threefold hollows (2×1)", "note": "0.9 per nm²; N bonded to the surface's Mo at 1.95 Å; in r²SCAN+rVV10 its class is unchecked against measurements; in RPA its class is unchecked against measurements", "RPA": -5.66, "r²SCAN+rVV10": -5.98, "rev-vdW-DF2": -6.28, "vdW-DF2": -5.8, "RPBE": -5.75}, {"member": "Ru(0001), with a quarter layer of O in hcp hollows (2×2)", "note": "1.0 per nm²; N bonded to the surface's Ru at 1.87 Å; in r²SCAN+rVV10 its class is unchecked against measurements; in RPA its class is unchecked against measurements", "RPA": -4.92, "r²SCAN+rVV10": -5.31, "rev-vdW-DF2": -5.65, "vdW-DF2": -5.07, "RPBE": -5.13}, {"member": "W(110), with half a layer of O in threefold hollows (2×1)", "note": "0.9 per nm²; N bonded to the surface's W at 1.95 Å, with 2 W–O bonds of the slab opened; in r²SCAN+rVV10 its class is unchecked against measurements; in RPA its class is unchecked against measurements", "RPA": -5.87, "r²SCAN+rVV10": -6.21, "rev-vdW-DF2": -6.43, "vdW-DF2": -5.91, "RPBE": -5.96}], "agreement": {"margin": 0.05, "all methods": {"on_each_member's_sign": {"agree": 3, "disagree": 0}, "on_each_pair's_order": {"agree": 3, "disagree": 0}}, "r²SCAN+rVV10 against RPA": {"on_each_member's_sign": {"agree": 3, "disagree": 0}, "on_each_pair's_order": {"agree": 3, "disagree": 0}, "mean_difference": -0.35, "mean_absolute_difference_as_percent_of_the_mean_size": 6.4, "mean_absolute_difference_in_changes_between_members_as_percent_of_their_mean_size": 7.4}, "rev-vdW-DF2 against RPA": {"on_each_member's_sign": {"agree": 3, "disagree": 0}, "on_each_pair's_order": {"agree": 3, "disagree": 0}, "mean_difference": -0.637, "mean_absolute_difference_as_percent_of_the_mean_size": 11.6, "mean_absolute_difference_in_changes_between_members_as_percent_of_their_mean_size": 17.9}, "vdW-DF2 against RPA": {"on_each_member's_sign": {"agree": 3, "disagree": 0}, "on_each_pair's_order": {"agree": 3, "disagree": 0}, "mean_difference": -0.11, "mean_absolute_difference_as_percent_of_the_mean_size": 2.0, "mean_absolute_difference_in_changes_between_members_as_percent_of_their_mean_size": 11.6}, "RPBE against RPA": {"on_each_member's_sign": {"agree": 3, "disagree": 0}, "on_each_pair's_order": {"agree": 3, "disagree": 0}, "mean_difference": -0.13, "mean_absolute_difference_as_percent_of_the_mean_size": 2.4, "mean_absolute_difference_in_changes_between_members_as_percent_of_their_mean_size": 12.6}}}]}